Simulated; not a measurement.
{"formula": "NaRuF6", "space_group": "R-3", "property": "orbital make-up of the electronic states", "method": {"name": "r²SCAN, with Löwdin's projections of the states", "program": "our DFT code", "known_error": "In our tests on 61 crystals, our DFT code and VASP agreed within 0.05 eV on a centre and 1 point on a share nine times in ten, but another choice of orbitals often changes a share by 10 to 60% of itself, and typically moves a centre by 0.1 eV, or by 0.3 for an early metal's d and 0.7 for a metal's p."}, "notes": ["Our DFT code projects the states on free atoms' orbitals, made orthogonal by Löwdin's method, and our own script averages over energy, so counts and shares are approximate.", "A shell's centre is the mean energy of the middle 80% of its filled states, over all its element's atoms, and its marks are the means around their 10% and 90% points. Its count includes its share of the bonds, so a formally empty shell has one too.", "What a shell has below the lowest energy that is counted, as in the 2s bands of N, O and F, is left out, so its count can be short.", "Energies are from the valence-band top, and states are counted down to −12 eV. A shell may have gaps between its marks, so its centre is a mean and needn't be a level. Weight in a distant band can pull a mark far out, and the centre too.", "The shares of the highest filled and the lowest empty state are means over any states that are degenerate with them. Those within 0.3 eV can differ, since a flatter band nearby can outweigh that state.", "The rest of the states lies in shells that aren't named, such as most elements' outer s, or in no orbital, as between the atoms. Most metals' empty p shells aren't projected on, so their neighbours' counts and shares take in part of that weight.", "The remaining notes are on the crystal's structure and ground state.", "r²SCAN can choose the wrong magnetic order, or give one to a crystal that really has none."], "caution": "The crystal's structure or ground state is in some doubt; see the notes after the results.", "values": {"filled_shells": {"Ru 4d": {"electrons_per_atom": 5.2, "centre_eV": -4.19, "lower_mark_eV": -6.1, "upper_mark_eV": -0.1}, "F 2p": {"electrons_per_atom": 5.5, "centre_eV": -2.89, "lower_mark_eV": -5.3, "upper_mark_eV": -1.4}}, "shares_within_0.3_eV_of_the_valence_band_top_percent": {"F 2p": 53, "Ru 4d": 45, "the rest": 2}, "shares_within_0.3_eV_of_the_conduction_band_bottom_percent": {"Ru 4d": 67, "F 2p": 31, "the rest": 2}, "shares_of_the_highest_filled_state_percent": {"F 2p": 55, "Ru 4d": 44, "the rest": 2}, "shares_of_the_lowest_empty_state_percent": {"Ru 4d": 67, "F 2p": 30, "the rest": 3}}, "structure": {"cell": {"a": 5.233, "c": 14.731}, "sites": [["Na", "3a", 0, 0, 0], ["Ru", "3b", 0, 0, 0.5], ["F", "18f", -0.0119, 0.2843, 0.4264]], "relaxed_in": "r²SCAN", "starting_structure": "a guess, made by putting other elements into another crystal's structure, and relaxing or resizing it with learned potentials"}, "ground_state": {"method": "r²SCAN", "program": "our DFT code", "energy_above_hull_meV_per_atom": 0, "magnetic_order": "antiferromagnetic"}, "notes_on_the_results": {"notes": ["The remaining notes are on the crystal's structure and ground state.", "Without a U, the gap in r²SCAN of a compound with moments on an open d shell can be several times too narrow.", "The ground state leaves out spin–orbit coupling, which is strong on Ru, and can change or remove the moments, and with them the order and any gap."]}, "run_times": {"this_property": ["Our DFT code, r²SCAN single point with density of states (16 atoms, 100 k-points, 770-point k-mesh for the density of states, spin-polarised): 61 s on 16 vCPUs (AMD EPYC)."]}}